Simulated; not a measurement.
{"reaction": "Mo(CH2CHCH2)Cp(CO)2 + HCOOH → Mo(CH2CHCH2)(HCOO)(CO)2 + CpH", "what": "Protolysis in the gas: the HCOO of HCOOH takes the place of Cp on Mo, and that leaves with its H.", "abbreviations": {"CpH": "cyclopentadiene, C5H6", "Cp": "cyclopentadienyl, C5H5", "CH2CHCH2": "allyl", "HCOO": "formate"}, "about": "One reaction of two uncharged molecules in the gas. The first is a precursor for atomic layer or chemical vapour deposition, a fragment of one or the product of its earlier exchanges, and the other a co-reactant, etchant, by-product or radical that it may meet. Such reactions run where doses overlap, and are only analogues of those on a surface. The reaction was listed by rule, so the same pair may react faster in another way, and its molecules may never have been made. Each is taken as a monomer, though some, such as BH3 and many of Al's, dimerise. Formulas show which atoms are joined, and no multiple bonds.", "method": {"program": "PySCF 2.15.1, in Gaussian basis sets with density fitting. Elements beyond Kr have scalar-relativistic core potentials, and lighter ones no relativity.", "search": "The learned potential OrbMol-v2 searched each molecule's shapes, conformers and spins. It sought the path from random guesses with the bonds half made, and by drawing the free molecules together, and followed each saddle down on both sides. Isomers of one complex are taken to interconvert freely.", "structures": "The lowest few forms of each molecule and the lowest path's saddles were relaxed in ωB97X-D3(BJ), in def2-TZVP with def2-SVP on C and H. So were that path's intermediates, and the reactants' complex and the deepest one where the potential binds them by over 34 kJ/mol, in one whole spin. That functional also gave the harmonic vibrations (by finite differences), the dipoles, the Mayer bond orders and the Hirshfeld charges, whose free atoms are spherical, spin-restricted Hartree–Fock ones.", "energies": "Single points on those structures in def2-TZVPD, with no counterpoise correction. ωB97M-V is the main method, and each molecule has the spin that is lowest in it. Open shells are unrestricted, and so is a singlet saddle, pair's complex or molecule with a partly filled d shell, where ωB97X-D3(BJ) finds that lower. Those states were tested for stability only in that functional, from which the others start. The d⁰ molecules of Cr, Ru and Os were tested too, unless a doubt says otherwise, but are taken as open shells only where all four functionals prefer that by 8 kJ/mol or more, since exact exchange favours it. Other singlet molecules are restricted and untested. r²SCAN has no exact exchange, and usually puts barriers too low. Spin–orbit coupling is left out, but for the levels of free O, OH and halogen atoms, which are from separate first-order PBE0 runs in our DFT code.", "thermal_terms": "Ideal gases at 1 bar, of rigid rotors with unscaled harmonic vibrations, each in one conformer. The entropy of modes under about 100 cm⁻¹ is damped by Grimme's formula. All the methods share these terms.", "rates": "Transition-state theory from the free reactants over each saddle, with Eckart's tunnelling. That is in series with their meeting, as hard spheres 5 Å across, and with the products' parting, by detailed balance with such a meeting (or for a single product, with its falling apart at kT/h). They're forward rates, in the limit of high pressure, with any complex in a steady state. An error of 10 kJ/mol changes one eightfold at 300 °C. The shared entropies' error can be tenfold too, and isn't in the spread."}, "known_errors": ["Against measurements on small molecules, ωB97M-V missed three of our five marks. Its reaction enthalpies are off by 7 kJ/mol on average (8%) in 27 cases with no transition metal, which passed, and by 20 (24%) in 14 with one, which missed. Its 16 rates of abstraction are off threefold on average, which passed. Its 12 other rates are off twentyfold, and their changes between like cases by 106%, which missed. The worst are its only two of transition metals: Ti(NMe2)4 with NH3 is ten million times too slow, for no known reason, and Fe(CO)4 with H2, which changes spin, 20,000 times too fast. Its 20 activation energies are off by 7 kJ/mol (42%), which missed. In that order CCSD(T), which lacks that Ti case, is off by 6%, 16%, elevenfold, eightfold and 21%. Four more cases have no calculated rate. Nearly all the rates are of silanes and germanes, and none is of Mo, W, Ru, Rh or Ir, nor of an exchange between centres, a silylation, an addition to an oxo or a transfer of O.", "In 47 random cases with a rate, most of them small, a separate search from other random starts gave one over ten times higher in 1 (2%), by 300,000 times, and over ten times lower in 2.", "DFT refines only the potential's lowest saddle for a stage, unless that fails. "], "molecules": {"Mo(CH2CHCH2)Cp(CO)2": {"spin": "singlet", "reacting_bonds": ["Mo–C 2.29 Å, order 0.44; summed over that group's 5 donor atoms, 1.94"], "charges_e": ["Mo +0.38"], "dipole_D": 3.95, "symmetry_number": 1}, "HCOOH": {"spin": "singlet", "reacting_bonds": ["H–O 0.97 Å, order 0.95"], "dipole_D": 1.52, "symmetry_number": 1}, "Mo(CH2CHCH2)(HCOO)(CO)2": {"spin": "singlet", "reacting_bonds": ["Mo–O 2.15 Å, order 0.46; summed over that group's 2 donor atoms, 0.85"], "charges_e": ["Mo +0.52"], "dipole_D": 3.31, "symmetry_number": 1}, "CpH": {"spin": "singlet", "reacting_bonds": ["H–C 1.11 Å, order 0.92"], "dipole_D": 0.49, "symmetry_number": 2}}, "reaction_enthalpy_at_298_K_kJ_mol": {"ωB97M-V": 109.6, "PW6B95-D3(BJ)": 114.2, "PBE0-D3(BJ)": 113.4, "r²SCAN-D4": 93.6, "range": "20.6 kJ/mol, 19% of their mean size", "signs": "agree"}, "of_which_zero_point_kJ_mol": -5.6, "reaction_entropy_at_298_K_J_mol_K": 20.9, "ωB97M-V_reaction_free_energy_at_1_bar_kJ_mol": {"100 °C": 101.7, "200 °C": 99.6, "300 °C": 97.4, "400 °C": 95.2}, "paths": [{"whole_spin": "singlet", "tries": 288, "path": "The lowest found. A lower one may exist.", "stages": [{"saddle_between": "the reactants' complex and the products' complex, by descents on the potential, whose saddle is like this one", "imaginary_mode_cm-1": "1228i", "enthalpy_over_the_free_reactants_at_298_K_kJ_mol": {"ωB97M-V": 150.9, "PW6B95-D3(BJ)": 149.5, "PBE0-D3(BJ)": 142.1, "r²SCAN-D4": 117.2, "range": "33.7 kJ/mol, 24% of their mean size", "signs": "agree"}, "of_which_zero_point_kJ_mol": -11.3, "entropy_at_298_K_J_mol_K": -182.3, "parting": ["Mo–C 2.50 Å, order 0.42; summed over that group's 5 donor atoms, 0.65", "H–O 1.19 Å, order 0.46"], "forming": ["Mo–O 2.30 Å, order 0.30; summed over that group's 2 donor atoms, 0.62", "H–C 1.48 Å, order 0.40"], "charge_on_the_first_reactants_atoms_e": -0.01, "structure_Å": "Mo 0.00 0.00 0.00; C 1.65 1.58 -0.01; H 2.54 1.29 -0.57; H 1.84 2.03 0.97; C 0.49 1.99 -0.72; H -0.21 2.71 -0.30; C 0.17 1.24 -1.89; H 0.97 0.94 -2.56; H -0.80 1.42 -2.37; C -2.17 -1.97 -0.01; H -2.00 -2.34 -1.02; C -1.21 -1.93 1.04; H -0.28 -2.50 1.03; C -1.91 -1.52 2.24; H -1.45 -1.41 3.22; C -3.22 -1.25 1.92; H -3.99 -0.89 2.60; C -3.39 -1.45 0.49; H -4.35 -1.50 -0.04; C 1.72 -0.80 0.45; O 2.73 -1.28 0.71; C 0.27 -1.15 -1.53; O 0.45 -1.84 -2.44; O -0.75 1.30 1.82; C -1.90 1.29 1.40; H -2.76 1.67 1.98; O -2.13 0.85 0.17; H -2.85 -0.10 0.20"}], "lowest_complexes_found": [{"what": "the products' complex", "enthalpy_over_the_free_reactants_at_298_K_kJ_mol": {"ωB97M-V": 50.8, "PW6B95-D3(BJ)": 52.7, "PBE0-D3(BJ)": 58.2, "r²SCAN-D4": 43.1, "range": "15.1 kJ/mol, 29% of their mean size", "signs": "agree"}, "entropy_at_298_K_J_mol_K": -179.3, "parting": ["Mo–C 2.23 Å, order 0.60; summed over that group's 5 donor atoms, 2.56", "H–O 2.27 Å, order 0.00"], "forming": ["Mo–O 2.19 Å, order 0.47; summed over that group's 2 donor atoms, 0.53", "H–C 1.10 Å, order 0.93"], "charge_on_the_first_reactants_atoms_e": 0.35}]}], "rates": {"°C": [100, 200, 300, 400], "log10_rate_constant_cm3_per_molecule_and_s": {"ωB97M-V": [-36.6, -32.1, -29.1, -26.9], "PW6B95-D3(BJ)": [-36.4, -31.9, -29.0, -26.8], "PBE0-D3(BJ)": [-35.4, -31.1, -28.3, -26.3], "r²SCAN-D4": [-31.9, -28.4, -26.0, -24.3], "range": [4.7, 3.7, 3.1, 2.6]}, "ωB97M-V_log10_chance_per_collision": [-27.1, -22.7, -19.7, -17.6], "ωB97M-V_limited_at_300_°C_by": "a saddle", "ωB97M-V_tunnelling_factor_at_the_highest_saddle": [2.9, 1.9, 1.5, 1.4]}, "doubts": ["Some of these results are doubtful; see the notes after them."], "notes_on_the_results": {"doubts": ["On the potential the singlet saddle's descent towards the reactants stops in a strained form, about 150 kJ/mol over them. The way between the two wasn't sought, so the barrier may be higher."]}, "run_times": ["search over shapes, conformers and spins, with the learned potential OrbMol-v2, 4 runs (5 to 23 atoms): 20 to 249 s each on 4 vCPUs (AMD EPYC).", "ωB97X-D3(BJ) relaxations and vibrations, and single points in four functionals, in PySCF, 2 runs (17 to 23 atoms): 2,942 to 4,772 s each on 8 vCPUs (AMD EPYC, Intel Xeon).", "ωB97X-D3(BJ) relaxations and vibrations, and single points in four functionals, in PySCF, 2 runs (5 to 11 atoms): 63 to 154 s each on 4 vCPUs (AMD EPYC).", "search for a reaction's path, with the learned potential OrbMol-v2, 3 runs (28 atoms): 1,450 to 2,413 s each on 16 vCPUs (AMD EPYC).", "ωB97X-D3(BJ) saddle search and vibrations, and single points in four functionals, in PySCF (28 atoms): 3,877 s on 16 vCPUs (AMD EPYC).", "ωB97X-D3(BJ) relaxation of a complex, its vibrations, and single points in four functionals, in PySCF (28 atoms): 4,050 s on 16 vCPUs (AMD EPYC)."]}